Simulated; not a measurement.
{"series": "A free film of wurtzite (P6₃mc) GaN with (0001) faces, 6 layers of cations thick, in a 2×2 cell, at its crystal's own lattice, with n × (Cl⁻ added on the polarisation's positive face and H⁺ added on its negative one) in the cell", "what_changes": "the number n", "about": "These values are gathered from the members' own records, and the series may have further members that aren't given here. A pair of members is compared in the methods that have both. The methods disagree on it if two put it in opposite orders, each by more than any stated margin, and it's otherwise too close to tell if one is within that margin. Signs are counted likewise. A percentage is null where the mean size is within the margin. Agreement between methods doesn't show that they're right.", "quantities": [{"quantity": "the film's energy over the compound's usual crystal, against free HCl at 0 K, in meV per cation", "methods_and_checks": ["Single points, in VASP unless another code is named, on r²SCAN+rVV10 structures that the learned potential PET-MAD searched, at 0 K with static nuclei. One-shot HSE06 is HSE06's energy and levels on r²SCAN+rVV10's orbitals, without self-consistency. It hasn't been checked against measurements. A search with twice the effort, from another seed, found a lower form, by over 0.02 J/m², in 3 of 34 films with an ending or moved ions that keep their phase. The largest gain was 0.09 J/m², or 8% of their mean surface energy. The records give the forms so found, but a film with no such start may have missed as much."], "members": [{"member": "n = 1", "note": "A film that we count as having left this phase is 0.37 J/m² lower in r²SCAN+rVV10. Its faces have over 11 μC/cm² of uncancelled charge. The gap of the film is closed in r²SCAN+rVV10, so electrons may have moved between its faces or into empty states. Its k-mesh is then too coarse, so its energies and the vacuum's step are unsure, and no band edge is given. A triplet of the film lies 0.48 eV lower in r²SCAN+rVV10. The values are those without spin. Any faces with which it leaves its phase are passed over, so its faces needn't be those that it has at other thicknesses.", "r²SCAN+rVV10": 396.4, "r²SCAN": 362.8, "PBEsol": 340.8, "LDA": 356.1}, {"member": "n = 2", "note": "Its faces have over 11 μC/cm² of uncancelled charge. The gap of the film is closed in r²SCAN+rVV10, so electrons may have moved between its faces or into empty states. Its k-mesh is then too coarse, so its energies and the vacuum's step are unsure, and no band edge is given.", "r²SCAN+rVV10": 170.3, "r²SCAN": 145.0, "PBEsol": 135.0, "LDA": 136.1}, {"member": "n = 3", "r²SCAN+rVV10": 2.1, "r²SCAN": -14.4, "PBEsol": -11.9, "LDA": -22.3, "one-shot HSE06": -10.2}, {"member": "n = 4", "note": "Its faces have over 11 μC/cm² of uncancelled charge. The relaxation of the film didn't fully settle, and a force of 0.03 eV/Å is left. The gap of the film is closed in r²SCAN+rVV10, so electrons may have moved between its faces or into empty states. Its k-mesh is then too coarse, so its energies and the vacuum's step are unsure, and no band edge is given.", "r²SCAN+rVV10": 37.7, "r²SCAN": 31.7, "PBEsol": 19.8, "LDA": -13.1}], "agreement": {"margin": 3.0, "all methods": {"on_each_member's_sign": {"agree": 2, "disagree": 1, "too_close_to_tell": 1}, "on_each_pair's_order": {"agree": 6, "disagree": 0}}, "r²SCAN against r²SCAN+rVV10": {"on_each_member's_sign": {"agree": 3, "disagree": 0, "too_close_to_tell": 1}, "on_each_pair's_order": {"agree": 6, "disagree": 0}, "mean_difference": -20.3, "mean_absolute_difference_as_percent_of_the_mean_size": 13.4, "mean_absolute_difference_in_changes_between_members_as_percent_of_their_mean_size": 7.0}, "PBEsol against r²SCAN+rVV10": {"on_each_member's_sign": {"agree": 3, "disagree": 0, "too_close_to_tell": 1}, "on_each_pair's_order": {"agree": 6, "disagree": 0}, "mean_difference": -30.7, "mean_absolute_difference_as_percent_of_the_mean_size": 20.2, "mean_absolute_difference_in_changes_between_members_as_percent_of_their_mean_size": 10.8}, "LDA against r²SCAN+rVV10": {"on_each_member's_sign": {"agree": 2, "disagree": 1, "too_close_to_tell": 1}, "on_each_pair's_order": {"agree": 6, "disagree": 0}, "mean_difference": -37.4, "mean_absolute_difference_as_percent_of_the_mean_size": 24.7, "mean_absolute_difference_in_changes_between_members_as_percent_of_their_mean_size": 6.5}}}, {"quantity": "the energy of the change from the bare film, against free HCl at 0 K, in eV for each pair of charges", "methods_and_checks": ["Single points, in VASP unless another code is named, on r²SCAN+rVV10 structures that the learned potential PET-MAD searched, at 0 K with static nuclei. One-shot HSE06 is HSE06's energy and levels on r²SCAN+rVV10's orbitals, without self-consistency. It hasn't been checked against measurements. A search with twice the effort, from another seed, found a lower form, by over 0.02 J/m², in 3 of 34 films with an ending or moved ions that keep their phase. The largest gain was 0.09 J/m², or 8% of their mean surface energy. The records give the forms so found, but a film with no such start may have missed as much."], "members": [{"member": "n = 1", "note": "A film that we count as having left this phase is 0.37 J/m² lower in r²SCAN+rVV10. Its faces have over 11 μC/cm² of uncancelled charge. The gap of the film is closed in r²SCAN+rVV10, so electrons may have moved between its faces or into empty states. Its k-mesh is then too coarse, so its energies and the vacuum's step are unsure, and no band edge is given. A triplet of the film lies 0.48 eV lower in r²SCAN+rVV10. The values are those without spin. Any faces with which it leaves its phase are passed over, so its faces needn't be those that it has at other thicknesses.", "r²SCAN+rVV10": -5.863, "r²SCAN": -5.75, "PBEsol": -5.348, "LDA": -5.588}, {"member": "n = 2", "note": "Its faces have over 11 μC/cm² of uncancelled charge. The gap of the film is closed in r²SCAN+rVV10, so electrons may have moved between its faces or into empty states. Its k-mesh is then too coarse, so its energies and the vacuum's step are unsure, and no band edge is given.", "r²SCAN+rVV10": -5.645, "r²SCAN": -5.489, "PBEsol": -5.143, "LDA": -5.433}, {"member": "n = 3", "r²SCAN+rVV10": -5.109, "r²SCAN": -4.934, "PBEsol": -4.604, "LDA": -4.89}, {"member": "n = 4", "note": "Its faces have over 11 μC/cm² of uncancelled charge. The relaxation of the film didn't fully settle, and a force of 0.03 eV/Å is left. The gap of the film is closed in r²SCAN+rVV10, so electrons may have moved between its faces or into empty states. Its k-mesh is then too coarse, so its energies and the vacuum's step are unsure, and no band edge is given.", "r²SCAN+rVV10": -3.618, "r²SCAN": -3.424, "PBEsol": -3.263, "LDA": -3.612}], "agreement": {"margin": 0.03, "all methods": {"on_each_member's_sign": {"agree": 4, "disagree": 0}, "on_each_pair's_order": {"agree": 6, "disagree": 0}}, "r²SCAN against r²SCAN+rVV10": {"on_each_member's_sign": {"agree": 4, "disagree": 0}, "on_each_pair's_order": {"agree": 6, "disagree": 0}, "mean_difference": 0.159, "mean_absolute_difference_as_percent_of_the_mean_size": 3.2, "mean_absolute_difference_in_changes_between_members_as_percent_of_their_mean_size": 3.6}, "PBEsol against r²SCAN+rVV10": {"on_each_member's_sign": {"agree": 4, "disagree": 0}, "on_each_pair's_order": {"agree": 6, "disagree": 0}, "mean_difference": 0.469, "mean_absolute_difference_as_percent_of_the_mean_size": 9.3, "mean_absolute_difference_in_changes_between_members_as_percent_of_their_mean_size": 6.6}, "LDA against r²SCAN+rVV10": {"on_each_member's_sign": {"agree": 4, "disagree": 0}, "on_each_pair's_order": {"agree": 6, "disagree": 0}, "mean_difference": 0.178, "mean_absolute_difference_as_percent_of_the_mean_size": 3.5, "mean_absolute_difference_in_changes_between_members_as_percent_of_their_mean_size": 11.2}}}, {"quantity": "the vacuum's level beside the polarisation's negative face, over that beside its positive one, in eV", "methods_and_checks": ["Single points, in VASP unless another code is named, on r²SCAN+rVV10 structures that the learned potential PET-MAD searched, at 0 K with static nuclei. One-shot HSE06 is HSE06's energy and levels on r²SCAN+rVV10's orbitals, without self-consistency. It hasn't been checked against measurements. A search with twice the effort, from another seed, found a lower form, by over 0.02 J/m², in 3 of 34 films with an ending or moved ions that keep their phase. The largest gain was 0.09 J/m², or 8% of their mean surface energy. The records give the forms so found, but a film with no such start may have missed as much. With hydrogen on the faces, the levels depend on which of several nearly tied arrangements is lowest. In 33 of our first 94 watered films with several forms, those within 0.1 eV of each other differed by over 0.5 eV in the vacuum's step, and by up to 1.9 eV, or 30% of an ionisation energy."], "members": [{"member": "n = 1", "note": "A film that we count as having left this phase is 0.37 J/m² lower in r²SCAN+rVV10. Its faces have over 11 μC/cm² of uncancelled charge. The gap of the film is closed in r²SCAN+rVV10, so electrons may have moved between its faces or into empty states. Its k-mesh is then too coarse, so its energies and the vacuum's step are unsure, and no band edge is given. A triplet of the film lies 0.48 eV lower in r²SCAN+rVV10. The values are those without spin. Any faces with which it leaves its phase are passed over, so its faces needn't be those that it has at other thicknesses.", "r²SCAN+rVV10": 0.91, "r²SCAN": 0.91, "PBEsol": 0.73, "LDA": 0.79}, {"member": "n = 2", "note": "Its faces have over 11 μC/cm² of uncancelled charge. The gap of the film is closed in r²SCAN+rVV10, so electrons may have moved between its faces or into empty states. Its k-mesh is then too coarse, so its energies and the vacuum's step are unsure, and no band edge is given.", "r²SCAN+rVV10": 1.21, "r²SCAN": 1.21, "PBEsol": 0.96, "LDA": 1.01}, {"member": "n = 3", "r²SCAN+rVV10": -3.7, "r²SCAN": -3.74, "PBEsol": -3.58, "LDA": -3.57}, {"member": "n = 4", "note": "Its faces have over 11 μC/cm² of uncancelled charge. The relaxation of the film didn't fully settle, and a force of 0.03 eV/Å is left. The gap of the film is closed in r²SCAN+rVV10, so electrons may have moved between its faces or into empty states. Its k-mesh is then too coarse, so its energies and the vacuum's step are unsure, and no band edge is given.", "r²SCAN+rVV10": -4.83, "r²SCAN": -4.98, "PBEsol": -4.59, "LDA": -4.58}], "agreement": {"margin": 0.05, "all methods": {"on_each_member's_sign": {"agree": 4, "disagree": 0}, "on_each_pair's_order": {"agree": 6, "disagree": 0}}, "r²SCAN against r²SCAN+rVV10": {"on_each_member's_sign": {"agree": 4, "disagree": 0}, "on_each_pair's_order": {"agree": 6, "disagree": 0}, "mean_difference": -0.0475, "mean_absolute_difference_as_percent_of_the_mean_size": 1.8, "mean_absolute_difference_in_changes_between_members_as_percent_of_their_mean_size": 2.2}, "PBEsol against r²SCAN+rVV10": {"on_each_member's_sign": {"agree": 4, "disagree": 0}, "on_each_pair's_order": {"agree": 6, "disagree": 0}, "mean_difference": -0.0175, "mean_absolute_difference_as_percent_of_the_mean_size": 7.4, "mean_absolute_difference_in_changes_between_members_as_percent_of_their_mean_size": 7.8}, "LDA against r²SCAN+rVV10": {"on_each_member's_sign": {"agree": 4, "disagree": 0}, "on_each_pair's_order": {"agree": 6, "disagree": 0}, "mean_difference": 0.015, "mean_absolute_difference_as_percent_of_the_mean_size": 6.6, "mean_absolute_difference_in_changes_between_members_as_percent_of_their_mean_size": 7.0}}}, {"quantity": "the polar shift in the film's middle, as a percentage of the crystal's", "methods_and_checks": ["Single points, in VASP unless another code is named, on r²SCAN+rVV10 structures that the learned potential PET-MAD searched, at 0 K with static nuclei. One-shot HSE06 is HSE06's energy and levels on r²SCAN+rVV10's orbitals, without self-consistency. It hasn't been checked against measurements. A search with twice the effort, from another seed, found a lower form, by over 0.02 J/m², in 3 of 34 films with an ending or moved ions that keep their phase. The largest gain was 0.09 J/m², or 8% of their mean surface energy. The records give the forms so found, but a film with no such start may have missed as much. With hydrogen on the faces, the levels depend on which of several nearly tied arrangements is lowest. In 33 of our first 94 watered films with several forms, those within 0.1 eV of each other differed by over 0.5 eV in the vacuum's step, and by up to 1.9 eV, or 30% of an ionisation energy."], "members": [{"member": "n = 1", "note": "A film that we count as having left this phase is 0.37 J/m² lower in r²SCAN+rVV10. Its faces have over 11 μC/cm² of uncancelled charge. The gap of the film is closed in r²SCAN+rVV10, so electrons may have moved between its faces or into empty states. Its k-mesh is then too coarse, so its energies and the vacuum's step are unsure, and no band edge is given. A triplet of the film lies 0.48 eV lower in r²SCAN+rVV10. The values are those without spin. Any faces with which it leaves its phase are passed over, so its faces needn't be those that it has at other thicknesses.", "r²SCAN+rVV10": 88.0}, {"member": "n = 2", "note": "Its faces have over 11 μC/cm² of uncancelled charge. The gap of the film is closed in r²SCAN+rVV10, so electrons may have moved between its faces or into empty states. Its k-mesh is then too coarse, so its energies and the vacuum's step are unsure, and no band edge is given.", "r²SCAN+rVV10": 85.0}, {"member": "n = 3", "r²SCAN+rVV10": 101.0}, {"member": "n = 4", "note": "Its faces have over 11 μC/cm² of uncancelled charge. The relaxation of the film didn't fully settle, and a force of 0.03 eV/Å is left. The gap of the film is closed in r²SCAN+rVV10, so electrons may have moved between its faces or into empty states. Its k-mesh is then too coarse, so its energies and the vacuum's step are unsure, and no band edge is given.", "r²SCAN+rVV10": 108.0}]}]}